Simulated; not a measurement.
{"series": "Diffusion of Cr along interfaces of Ru (hcp)", "what_changes": "the liner or cap", "about": "These values are gathered from the members' own records, and the series may have further members that aren't given here. A pair of members is compared in the methods that have both. The methods disagree on it if two put it in opposite orders, each by more than any stated margin, and it's otherwise too close to tell if one is within that margin. Signs are counted likewise. A percentage is null where the mean size is within the margin. Agreement between methods doesn't show that they're right.", "quantities": [{"quantity": "activation energy in the easiest direction, in eV", "methods_and_checks": ["r²SCAN forms and saddles in the DFT code, from a learned potential's search, with the other methods as single points on those structures, scaled to their own lattices. They're at 0 K, with one defect in a small periodic cell. Each activation energy counts from the lowest state in its own cell, so an interface that binds the mover can have a higher one than the crystal and still carry more. H, B, C, N and O were made to travel only as interstitials. Guests weren't tried inside the liner or cap. This sort missed its lab check, of activation energies along wires' interfaces. Differences between liners or caps were off by 0.39 eV, or 128% of their measured size. Real liners and caps are often amorphous, and ours are crystals."], "members": [{"member": "coincidence interface of Ru(0001) with Ti-terminated TiN(111)", "r²SCAN": 4.1, "PBEsol": 4.27, "RPBE": 3.74}, {"member": "coincidence interface of Ru(0001) with β-Si3N4(0001)", "r²SCAN": 2.75}]}, {"quantity": "segregation energy of the lowest state, in eV (negative where it's bound)", "methods_and_checks": ["r²SCAN forms and saddles in the DFT code, from a learned potential's search, with the other methods as single points on those structures, scaled to their own lattices. They're at 0 K, with one defect in a small periodic cell. Each activation energy counts from the lowest state in its own cell, so an interface that binds the mover can have a higher one than the crystal and still carry more. H, B, C, N and O were made to travel only as interstitials. Guests weren't tried inside the liner or cap. This sort missed its lab check, of activation energies along wires' interfaces. Differences between liners or caps were off by 0.39 eV, or 128% of their measured size. Real liners and caps are often amorphous, and ours are crystals."], "members": [{"member": "coincidence interface of Ru(0001) with Ti-terminated TiN(111)", "r²SCAN": -0.09, "PBEsol": -0.08, "RPBE": -0.07}, {"member": "coincidence interface of Ru(0001) with β-Si3N4(0001)", "r²SCAN": -0.64}]}, {"quantity": "activation energy in the easiest direction less the perfect crystal's, in eV", "methods_and_checks": ["r²SCAN forms and saddles in the DFT code, from a learned potential's search, with the other methods as single points on those structures, scaled to their own lattices. They're at 0 K, with one defect in a small periodic cell. Each activation energy counts from the lowest state in its own cell, so an interface that binds the mover can have a higher one than the crystal and still carry more. H, B, C, N and O were made to travel only as interstitials. Guests weren't tried inside the liner or cap. This sort missed its lab check, of activation energies along wires' interfaces. Differences between liners or caps were off by 0.39 eV, or 128% of their measured size. Real liners and caps are often amorphous, and ours are crystals."], "members": [{"member": "coincidence interface of Ru(0001) with Ti-terminated TiN(111)", "r²SCAN": -0.88, "PBEsol": -0.93, "RPBE": -0.85}, {"member": "coincidence interface of Ru(0001) with β-Si3N4(0001)", "r²SCAN": -2.23}]}, {"quantity": "activation energy of that mover's dilute flux in the easiest direction less the perfect crystal's, in eV (with the segregation energy counted)", "methods_and_checks": ["r²SCAN forms and saddles in the DFT code, from a learned potential's search, with the other methods as single points on those structures, scaled to their own lattices. They're at 0 K, with one defect in a small periodic cell. Each activation energy counts from the lowest state in its own cell, so an interface that binds the mover can have a higher one than the crystal and still carry more. H, B, C, N and O were made to travel only as interstitials. Guests weren't tried inside the liner or cap. This sort missed its lab check, of activation energies along wires' interfaces. Differences between liners or caps were off by 0.39 eV, or 128% of their measured size. Real liners and caps are often amorphous, and ours are crystals."], "members": [{"member": "coincidence interface of Ru(0001) with Ti-terminated TiN(111)", "r²SCAN": -0.97, "PBEsol": -1.02, "RPBE": -0.91}, {"member": "coincidence interface of Ru(0001) with β-Si3N4(0001)", "r²SCAN": -2.87}]}]}